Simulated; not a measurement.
{"series": "Adsorption of the compounds MH4 on fluorinated anatase TiO₂(101), with 5.2 terminal F and 5.2 bridging F per nm²", "what_changes": "the central atom M", "about": "These values are gathered from the members' own records, and the series may have further members that aren't given here. A pair of members is compared in the methods that have both. The methods disagree on it if two put it in opposite orders, each by more than any stated margin, and it's otherwise too close to tell if one is within that margin. Signs are counted likewise. A percentage is null where the mean size is within the margin. Agreement between methods doesn't show that they're right.", "quantities": [{"quantity": "adsorption energy, in eV", "methods_and_checks": ["Plane-wave PAW DFT, with one adsorbate in a periodic slab's cell. A learned potential proposed the poses, r²SCAN+rVV10 relaxed the best, and the other functionals took its lowest structure, which they relaxed again on metals and left as it was elsewhere, so another form may be lower in them. Each value is for the lowest structure found in which the adsorbate stays whole, counted from the clean slab and the free adsorbate, and is negative for binding. A member that reacted in every start, or in effect in its lowest structure, is missing. Reactions weren't searched for and no barrier was calculated, so a member with no remark on a lower product may be only metastable too. Members can also differ in their cell, as each one's coverage shows, and unlike surfaces in their slab's thickness and in how fully they're ended."], "members": [{"member": "CH4", "note": "0.9 per nm²; no bond to the surface; its class is unchecked against measurements", "r²SCAN+rVV10": -0.13, "rev-vdW-DF2": -0.1, "RPBE-D3": -0.14, "HSE06-D3": -0.16, "ωB97M-V": -0.13}, {"member": "SiH4", "note": "0.9 per nm²; no bond to the surface; its class is unchecked against measurements", "r²SCAN+rVV10": -0.19, "rev-vdW-DF2": -0.15, "RPBE-D3": -0.2, "HSE06-D3": -0.26, "ωB97M-V": -0.2}, {"member": "GeH4", "note": "0.9 per nm²; no bond to the surface; its class is unchecked against measurements", "r²SCAN+rVV10": -0.19, "rev-vdW-DF2": -0.15, "RPBE-D3": -0.21, "HSE06-D3": -0.27, "ωB97M-V": -0.2}], "agreement": {"margin": 0.05, "all methods": {"on_each_member's_sign": {"agree": 3, "disagree": 0}, "on_each_pair's_order": {"agree": 0, "disagree": 0, "too_close_to_tell": 3}}, "rev-vdW-DF2 against r²SCAN+rVV10": {"on_each_member's_sign": {"agree": 3, "disagree": 0}, "on_each_pair's_order": {"agree": 0, "disagree": 0, "too_close_to_tell": 3}, "mean_difference": 0.0367, "mean_absolute_difference_as_percent_of_the_mean_size": 21.6, "mean_absolute_difference_in_changes_between_members_as_percent_of_their_mean_size": null}, "RPBE-D3 against r²SCAN+rVV10": {"on_each_member's_sign": {"agree": 3, "disagree": 0}, "on_each_pair's_order": {"agree": 2, "disagree": 0, "too_close_to_tell": 1}, "mean_difference": -0.0133, "mean_absolute_difference_as_percent_of_the_mean_size": 7.8, "mean_absolute_difference_in_changes_between_members_as_percent_of_their_mean_size": null}, "HSE06-D3 against r²SCAN+rVV10": {"on_each_member's_sign": {"agree": 3, "disagree": 0}, "on_each_pair's_order": {"agree": 2, "disagree": 0, "too_close_to_tell": 1}, "mean_difference": -0.06, "mean_absolute_difference_as_percent_of_the_mean_size": 35.3, "mean_absolute_difference_in_changes_between_members_as_percent_of_their_mean_size": null}, "ωB97M-V against r²SCAN+rVV10": {"on_each_member's_sign": {"agree": 3, "disagree": 0}, "on_each_pair's_order": {"agree": 2, "disagree": 0, "too_close_to_tell": 1}, "mean_difference": -0.00667, "mean_absolute_difference_as_percent_of_the_mean_size": 3.9, "mean_absolute_difference_in_changes_between_members_as_percent_of_their_mean_size": null}}}]}